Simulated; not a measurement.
{"formula": "CaBi2F12", "space_group": "P-1", "property": "orbital make-up of the electronic states", "method": {"name": "r²SCAN+rVV10, with Löwdin's projections of the states", "program": "our DFT code", "known_error": "In our tests on 61 crystals, our DFT code and VASP agreed within 0.05 eV on a centre and 1 point on a share nine times in ten, but another choice of orbitals often changes a share by 10 to 60% of itself, and typically moves a centre by 0.1 eV, or by 0.3 for an early metal's d and 0.7 for a metal's p."}, "notes": ["Our DFT code projects the states on free atoms' orbitals, made orthogonal by Löwdin's method, and our own script averages over energy, so counts and shares are approximate.", "A shell's centre is the mean energy of the middle 80% of its filled states, over all its element's atoms, and its marks are the means around their 10% and 90% points. Its count includes its share of the bonds, so a formally empty shell has one too.", "What a shell has below the lowest energy that is counted, as in the 2s bands of N, O and F, is left out, so its count can be short.", "Energies are from the valence-band top, and states are counted down to −12 eV, or −17 for Bi 6s. A shell may have gaps between its marks, so its centre is a mean and needn't be a level. Weight in a distant band can pull a mark far out, and the centre too.", "The shares of the highest filled and the lowest empty state are means over any states that are degenerate with them. Those within 0.3 eV can differ, since a flatter band nearby can outweigh that state.", "The rest of the states lies in shells that aren't named, such as most elements' outer s, or in no orbital, as between the atoms. Most metals' empty p shells aren't projected on, so their neighbours' counts and shares take in part of that weight.", "The empty d shell of Ca is projected on for the shares, and not for the counts.", "The d shell of Ca is wide enough to take in part of the neighbours' states, so its weight in the filled states can be too high.", "These states are calculated without spin–orbit coupling, which would split Bi 6p.", "The remaining notes are on the crystal's structure and ground state.", "The gap of a halide in r²SCAN+rVV10 is typically 25 to 35% too narrow, by our tests."], "values": {"filled_shells": {"Bi 6s": {"electrons_per_atom": 0.9, "centre_eV": -7.48, "lower_mark_eV": -7.5, "upper_mark_eV": -7.4}, "Bi 6p": {"electrons_per_atom": 0.8, "centre_eV": -3.04, "lower_mark_eV": -3.3, "upper_mark_eV": -1.6}, "F 2p": {"electrons_per_atom": 5.6, "centre_eV": -1.15, "lower_mark_eV": -3.2, "upper_mark_eV": -0.1}}, "shares_within_0.3_eV_of_the_valence_band_top_percent": {"F 2p": 99, "the rest": 1}, "shares_within_0.3_eV_of_the_conduction_band_bottom_percent": {"F 2p": 52, "Bi 6s": 38, "Bi 6p": 1, "the rest": 10}, "shares_of_the_highest_filled_state_percent": {"F 2p": 99, "the rest": 1}, "shares_of_the_lowest_empty_state_percent": {"F 2p": 49, "Bi 6s": 36, "the rest": 15}}, "structure": {"cell": {"a": 5.082, "b": 5.732, "c": 8.792, "alpha": 104.57, "beta": 91.19, "gamma": 115.88}, "sites": [["Ca", "1a", 0, 0, 0], ["Bi", "2i", 0.2259, 0.4734, 0.7163], ["F", "2i", 0.1864, 0.7316, 0.6163], ["F", "2i", 0.1999, 0.7559, 0.2877], ["F", "2i", 0.2156, 0.7254, 0.9275], ["F", "2i", 0.2892, 0.2653, 0.8595], ["F", "2i", 0.2976, 0.2461, 0.531], ["F", "2i", 0.3304, 0.2846, 0.2187]], "relaxed_in": "r²SCAN+rVV10", "starting_structure": "a guess, made by putting other elements into another crystal's structure, and relaxing or resizing it with learned potentials"}, "ground_state": {"method": "r²SCAN+rVV10", "program": "our DFT code", "energy_above_hull_meV_per_atom": 0, "magnetic_order": "none"}, "run_times": {"this_property": ["Our DFT code, r²SCAN+rVV10 single point with density of states, 2 runs (15 atoms, 90 k-points, 924-point k-mesh for the density of states): 24 to 33 s each on 16 vCPUs (AMD EPYC).", "Of these, the runs added for the analysis of the shells (methods run: r²SCAN+rVV10) used 8.8 vCPU-minutes.", "Of these, the runs added for the analysis of the band edges (methods run: r²SCAN+rVV10) used 6.4 vCPU-minutes.", "A calculation may also rest on runs that weren't added for it."]}}